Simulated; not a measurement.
{"property": "local vibrational modes of a defect", "host": "silicon", "formula": "Si", "defect": "C on a site of Si paired with an interstitial O", "symbol": "C_Si–O_i", "charge": "0", "space_group_of_the_host": "Fd-3m", "series": ["Local modes of an interstitial O paired with another defect, in silicon", "Local modes of C_Si–O_i in silicon, by charge", "Local modes of C_Si–O_i(0) across hosts"], "method": "Every value is calculated by DFT, and not measured, in the plane-wave PAW program VASP 6.6.1, and is in the meta-GGA r²SCAN unless it's under another method's name. The cell has 216 sites, on the lattice of r²SCAN in our DFT code, with one mean-value k-point, a cutoff of 500 eV and the PAW files C_GW_new, O_GW_new and Si. Each run began with a rough one in PBEsol. The form and spin that it starts from were the lowest at this charge in HSE06, in a search of many sites, shapes and spins in our DFT code, on an earlier build, in which this charge is stable for some Fermi levels. That leaves out states whose carrier spreads into the host's bands. Such a search misses a lower form in about 4% of cases. r²SCAN relaxed that start, and moved each light atom (O#2 and C#1) by ±0.02 Å along three axes. The other force constants began as the perfect supercell's in r²SCAN, with guessed springs for new bonds. Those that a local mode needs were then calculated, by further moves along it, until at least 95% of it lay along calculated moves. That analysis is by our own code. To compare methods, r²SCAN, the screened hybrid HSE06 and the GGAs PBEsol and RPBE were each set to relax the defect in a cell of 64 sites with one k-point, and to move it there along the highest of those modes, up to three (only the highest of a degenerate set), allowing for a small change in their shape. All keep that one lattice. Each method's own would change its values. There is no dispersion term, spin–orbit coupling, temperature or zero-point expansion of the lattice.", "lab_check": "For modes of heavier atoms, r²SCAN passed a check against 45 measured lines in semiconductors, with none in an oxide. It found no mode for one. Its harmonic values of the rest were 2.0% off on average and 9% at worst, and its changes between defects in one host were 8% off, with the right sign in 269 of the 270 that were over 3%. HSE06 was about 2% off, and PBEsol and RPBE 3 to 4% too low. Over both H and heavier atoms, 45 isotope shifts were 4.6% off. Most of the measured lines were read in abstracts, reviews and tables, and no mode in a gap of the host's bands was among them.", "known_error": "In four defects in silicon, a 2×2×2 k-mesh changed the local modes in this cell by at most 1.3%. But it changed the two of H beside Pt by 6% and 25%, and H beside Ag didn't converge on it, so a defect with a deep level and a soft bond can be much further off. Harder PAW files at 950 eV changed 115 defects' modes by 0.5% on average and 7% at most. Moving every atom changed three defects' by at most 0.2%. A mode near a band's edge can count as local in one cell and not in another, and one can be missed if it's weakly localised, above all in a gap, or if it lies mostly on a displaced neighbour. Under 1,000 cm⁻¹ HSE06's values, which come from its forces, are now and then rough. ", "definitions": "A local mode here lies outside the perfect crystal's phonon bands (over 1% above their top, or in a gap and 2.5% clear of them), and has at least 30% of its kinetic energy on the light atoms and their neighbours. The defect's other atoms may have modes of their own, which are given apart, and only where they were calculated and lie over 2% above the bands. The point group is that of the atoms within about 3 Å of the defect, to 0.05 Å. Modes that it makes degenerate are given as one, at their mean, since the cell's shape and its k-points can split them, and can lower the point group too. Wavenumbers are harmonic unless they're called anharmonic, and are for each element's commonest isotope. Whether a mode shows in infrared absorption or Raman scattering isn't calculated. A light atom's force constants and own wavenumbers are with every other atom held, along its three principal axes, and aren't lines of a spectrum. Its quartiles are those of the wavenumbers among which its kinetic energy along that axis is shared once all atoms move. Inside the host's bands these are rough, since they rest mostly on the perfect crystal's force constants, and are no sharp lines. A small v is a vacancy.", "structure_in_r²SCAN": {"shape": "One C lies on a 4-fold site of Si, with 4 Si at 1.95 to 2.03 Å. One O lies between the sites, with 2 Si at 1.61 to 1.63 Å. Those two atoms are 2.75 Å apart. Of the host's other atoms, these have drawn apart: Si–Si from 2.36 to 3.19 Å.", "point_group": "Cs", "atoms_Å": {"C#1": "0.000 0.000 0.000", "O#2": "-1.951 -0.231 1.931", "Si#3": "-1.062 -1.252 1.059", "Si#4": "-3.026 0.328 3.020", "Si#5": "1.144 -1.128 -1.145", "Si#6": "1.063 1.194 1.251", "Si#7": "-1.251 1.195 -1.061"}, "largest_force_left_eV/Å": 0.008}, "electrons_in_r²SCAN": {"net_spin_μB": 0, "least_gap_within_one_spin_at_the_k_point_eV": 1.11, "energies_of_other_net_spins_above_it_unrelaxed_with_64_sites_and_one_k_point_eV": {"2 μB": 1.28}}, "top_of_the_host's_phonon_bands_in_r²SCAN": "519 cm⁻¹, from the force constants of a perfect cell of 216 sites.", "local_modes": [{"r²SCAN_wavenumber_cm⁻¹": 1121, "degeneracy": 1, "lies": "116% above the host's phonon bands", "motion": "O#2 moves to and fro between Si#3 and Si#4, lengthening one distance as it shortens the other: an asymmetric stretch.", "shares_of_its_kinetic_energy": {"O#2": 0.8, "Si#3": 0.11, "Si#4": 0.09}, "moves_for_a_longest_of_1": {"C#1": "0.04 -0.01 -0.04", "O#2": "-0.61 0.51 0.61", "Si#3": "0.15 -0.18 -0.15", "Si#4": "0.16 -0.08 -0.17"}, "changes_of_bonds_with_those_moves": {"O#2–Si#3": 1.27, "O#2–Si#4": -1.23}, "direction_of_O#2's_move": "5° from a ⟨111⟩ direction", "isotopes_in_r²SCAN": [{"change": "¹⁸O in place of ¹⁶O at O#2", "wavenumber_cm⁻¹": 1070, "shift_cm⁻¹": -51.2}], "by_method_with_64_sites_and_one_k_point_cm⁻¹": {"r²SCAN": 1130, "HSE06": 1141, "PBEsol": 1087, "RPBE": 1087}, "methods'_range_as_%_of_their_mean": 4.9}, {"r²SCAN_wavenumber_cm⁻¹": 687, "degeneracy": 1, "lies": "32% above the host's phonon bands", "shares_of_its_kinetic_energy": {"C#1": 0.71, "Si#3": 0.15, "Si#5": 0.05, "Si#4": 0.05}, "moves_for_a_longest_of_1": {"C#1": "-0.71 0.02 0.71", "O#2": "0.06 0.11 -0.06", "Si#3": "0.21 -0.07 -0.21", "Si#4": "-0.11 0.06 0.11", "Si#5": "0.11 -0.06 -0.11", "Si#6": "0.05 0.00 -0.05", "Si#7": "0.05 0.00 -0.05"}, "changes_of_bonds_with_those_moves": {"O#2–Si#3": 0.27, "O#2–Si#4": 0.21, "C#1–Si#3": -0.93, "C#1–Si#5": 1.0}, "direction_of_C#1's_move": "1° from a ⟨110⟩ direction", "isotopes_in_r²SCAN": [{"change": "¹³C in place of ¹²C at C#1", "wavenumber_cm⁻¹": 669, "shift_cm⁻¹": -18.1}, {"change": "³⁰Si in place of ²⁸Si at Si#3", "wavenumber_cm⁻¹": 684, "shift_cm⁻¹": -3.2}], "by_method_with_64_sites_and_one_k_point_cm⁻¹": {"r²SCAN": 684, "HSE06": 695, "PBEsol": 673, "RPBE": 671}, "methods'_range_as_%_of_their_mean": 3.4}, {"r²SCAN_wavenumber_cm⁻¹": 628, "degeneracy": 1, "lies": "21% above the host's phonon bands", "shares_of_its_kinetic_energy": {"C#1": 0.72, "Si#3": 0.15, "Si#5": 0.04, "Si#4": 0.03}, "moves_for_a_longest_of_1": {"C#1": "0.10 0.99 -0.11", "O#2": "0.04 0.07 -0.05", "Si#3": "-0.03 -0.29 0.03", "Si#4": "-0.09 0.04 0.09", "Si#5": "0.04 -0.14 -0.04", "Si#6": "-0.02 -0.10 -0.01", "Si#7": "0.01 -0.10 0.02"}, "changes_of_bonds_with_those_moves": {"O#2–Si#3": 0.15, "O#2–Si#4": 0.17, "C#1–Si#3": 0.97, "C#1–Si#5": 0.57, "C#1–Si#7": -0.65, "C#1–Si#6": -0.64}, "direction_of_C#1's_move": "9° from a ⟨100⟩ direction", "isotopes_in_r²SCAN": [{"change": "¹³C in place of ¹²C at C#1", "wavenumber_cm⁻¹": 614, "shift_cm⁻¹": -14.2}, {"change": "³⁰Si in place of ²⁸Si at Si#3", "wavenumber_cm⁻¹": 625, "shift_cm⁻¹": -2.7}], "by_method_with_64_sites_and_one_k_point_cm⁻¹": {"r²SCAN": 612, "HSE06": 628, "PBEsol": 610, "RPBE": 607}, "methods'_range_as_%_of_their_mean": 3.4}, {"r²SCAN_wavenumber_cm⁻¹": 614, "degeneracy": 1, "lies": "18% above the host's phonon bands", "shares_of_its_kinetic_energy": {"Si#4": 0.38, "Si#3": 0.31, "C#1": 0.2, "Si#5": 0.05, "O#2": 0.02}, "moves_for_a_longest_of_1": {"C#1": "-0.54 0.64 0.55", "O#2": "-0.12 -0.24 0.14", "Si#3": "-0.46 0.53 0.44", "Si#4": "0.61 -0.26 -0.63", "Si#5": "0.22 -0.14 -0.21", "Si#6": "0.02 -0.08 -0.04", "Si#7": "0.04 -0.09 -0.01"}, "changes_of_bonds_with_those_moves": {"O#2–Si#3": -0.83, "O#2–Si#4": -1.01, "C#1–Si#5": 1.33, "C#1–Si#7": -0.49, "C#1–Si#6": -0.5}, "isotopes_in_r²SCAN": [{"change": "¹⁸O in place of ¹⁶O at O#2", "wavenumber_cm⁻¹": 613, "shift_cm⁻¹": -0.8}, {"change": "¹³C in place of ¹²C at C#1", "wavenumber_cm⁻¹": 605, "shift_cm⁻¹": -9.0}]}, {"r²SCAN_wavenumber_cm⁻¹": 576, "degeneracy": 1, "lies": "11% above the host's phonon bands", "shares_of_its_kinetic_energy": {"C#1": 0.76, "Si#6": 0.06, "Si#7": 0.06, "Si#3": 0.04, "Si#5": 0.03}, "moves_for_a_longest_of_1": {"C#1": "-0.71 0.00 -0.71", "Si#3": "0.11 0.00 0.11", "Si#5": "0.09 0.00 0.09", "Si#6": "0.13 0.03 0.13", "Si#7": "0.12 -0.03 0.13"}, "changes_of_bonds_with_those_moves": {"C#1–Si#7": -0.96, "C#1–Si#6": 0.97}, "direction_of_C#1's_move": "0° from a ⟨110⟩ direction", "isotopes_in_r²SCAN": [{"change": "¹³C in place of ¹²C at C#1", "wavenumber_cm⁻¹": 559, "shift_cm⁻¹": -16.8}]}], "light_atoms_in_r²SCAN": [{"atom": "O#2", "neighbours_Å": {"Si#3": 1.611, "Si#4": 1.629}, "angle_between_them_°": 161, "principal_axes": [{"axis": "-0.61 0.51 0.61", "force_constant_eV/Å²": 60.1, "own_wavenumber_cm⁻¹": 1010, "quartiles_cm⁻¹": [1120, 1120, 1120]}, {"axis": "-0.34 -0.86 0.38", "force_constant_eV/Å²": 3.34, "own_wavenumber_cm⁻¹": 238, "quartiles_cm⁻¹": [130, 180, 230]}, {"axis": "0.72 0.03 0.70", "force_constant_eV/Å²": 1.49, "own_wavenumber_cm⁻¹": 159, "quartiles_cm⁻¹": [70, 70, 210]}]}, {"atom": "C#1", "neighbours_Å": {"Si#3": 1.954, "Si#5": 1.973, "Si#7": 2.03, "Si#6": 2.03}, "principal_axes": [{"axis": "-0.71 0.02 0.71", "force_constant_eV/Å²": 17.8, "own_wavenumber_cm⁻¹": 635, "quartiles_cm⁻¹": [610, 690, 690]}, {"axis": "-0.01 -1.00 0.01", "force_constant_eV/Å²": 14.5, "own_wavenumber_cm⁻¹": 573, "quartiles_cm⁻¹": [610, 630, 630]}, {"axis": "0.71 0.00 0.71", "force_constant_eV/Å²": 12.4, "own_wavenumber_cm⁻¹": 530, "quartiles_cm⁻¹": [580, 580, 580]}]}], "bonds_by_method_with_64_sites_and_one_k_point_Å": {"mean from O#2 to Si#3 and Si#4": {"r²SCAN": 1.618, "HSE06": 1.615, "PBEsol": 1.632, "RPBE": 1.634}, "mean from C#1 to Si#3, Si#5, Si#7 and Si#6": {"r²SCAN": 2.004, "HSE06": 2.0, "PBEsol": 1.994, "RPBE": 2.004}}, "host_crystal": {"primitive_cell_Å": ["0.0000 2.7221 -2.7221", "-2.7221 -2.7221 0.0000", "0.0000 2.7221 2.7221"], "supercell_matrices": {"216 sites": [[-3, -6, -3], [-3, 0, 3], [-3, 0, -3]], "64 sites": [[-2, -4, -2], [-2, 0, 2], [-2, 0, -2]]}}, "run_times": ["r²SCAN relaxation, force constants and local modes, in VASP, in the main cell (217 atoms): 4,469 s on 32 vCPUs (Intel Xeon).", "r²SCAN relaxation and displacements, in VASP, in the small cell (65 atoms): 538 s on 16 vCPUs (AMD EPYC).", "HSE06 relaxation and displacements, in VASP, in the small cell (65 atoms): 1,041 s on 16 vCPUs (AMD EPYC).", "PBEsol relaxation and displacements, in VASP, in the small cell (65 atoms): 210 s on 16 vCPUs (AMD EPYC).", "RPBE relaxation and displacements, in VASP, in the small cell (65 atoms): 182 s on 16 vCPUs (AMD EPYC).", "r²SCAN single point at another spin, in VASP, in the small cell (65 atoms): 134 s on 16 vCPUs (AMD EPYC)."]}